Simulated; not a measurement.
{"series": "Wet etching by OH⁻, with 3 further water molecules: M(OH)₃–NH₂", "what_changes": "the element M", "about": "These values are gathered from the members' own records, and the series may have further members that aren't given here. A pair of members is compared in the methods that have both. The methods disagree on it if two put it in opposite orders, each by more than any stated margin, and it's otherwise too close to tell if one is within that margin. Signs are counted likewise. A percentage is null where the mean size is within the margin. Agreement between methods doesn't show that they're right.", "quantities": [{"quantity": "the free-energy barrier at 25 °C, in kJ/mol, as the largest rise from the separate reactants, their complex or an intermediate", "methods_and_checks": ["Each cluster is a free molecule, whose name gives the bond that breaks after a dash, or as atoms 1 and 2 of its SMILES, and one step's rate isn't a film's etch rate. The functionals' values are def2-TZVPD single points by PySCF 2.15.1, in SMD water unless another continuum is named, on B3LYP-D4's structures, which a learned potential proposed, and with B3LYP-D4's vibrations. Any CCSD(T) is Psi4 1.11's DLPNO, with MP2's correction to the basis limit and ωB97M-V's solvation. The separate reactants are the cluster alone, and the etchant with its waters, each at 1 mol/L but for water, which is pure. Every method's barrier is along the path whose top is the lowest found by ωB97M-V, though it may start from a minimum beside that path, and every method's highest free energy is on that same path, which needn't be the lowest by the other methods. These calculations missed their check against measurements. ωB97M-V's barriers are 13 kJ/mol (17%) off on average for molecules in water, and order 49 of 53 clearly different pairs rightly, but its differences are about as far off as the measured ones are large. Against films' etch rates it's 27 kJ/mol (30%) off for Si, Ge and their compounds, and 44 (54%) too low for metals' oxides. It orders only 24 of 35 clear pairs of films rightly, and wrongly makes nitride faster than silica in dilute HF, and Ge slower than Si in H₂O₂.", "Water's own path also runs in such a bath, so a barrier above water's doesn't mean that this etchant slows the step.", {"for": ["Zr(OH)₃–NH₂", "Hf(OH)₃–NH₂"], "about": "A metal starts with at most four neighbours here, fewer than it has in many solids, and so may react far more easily than its film. Its levels include its uptake of water, which is taken to be fast, so they aren't like for like with a nonmetal's. It can take up only the case's own few waters, which it shares with any second metal, so it may still have too few."}], "members": [{"member": "Si(OH)₃–NH₂", "note": "Associative.", "ωB97M-V": 46.8, "PBE0-D3(BJ)": 52.6, "r²SCAN-D4": 50.9, "LC-ωPBE-D3(BJ)": 48.3, "CCSD(T)": 48.7, "ωB97M-V in C-PCM": 50.0}, {"member": "Ge(OH)₃–NH₂", "note": "Associative.", "ωB97M-V": 28.5, "PBE0-D3(BJ)": 30.8, "r²SCAN-D4": 27.6, "LC-ωPBE-D3(BJ)": 33.8, "ωB97M-V in C-PCM": 24.8}, {"member": "Zr(OH)₃–NH₂", "note": "Hydrolysis. The cluster's form has NH₃(Zr) and O(Zr) in place of the named form's NH₂(Zr) and OH(Zr), since none was found that is clearly lower by ωB97M-V.", "ωB97M-V": 39.9, "PBE0-D3(BJ)": 36.9, "r²SCAN-D4": 35.8, "LC-ωPBE-D3(BJ)": 42.0, "CCSD(T)": 44.0, "ωB97M-V in C-PCM": 43.6}, {"member": "Hf(OH)₃–NH₂", "note": "Hydrolysis.", "ωB97M-V": 47.0, "PBE0-D3(BJ)": 44.0, "r²SCAN-D4": 43.0, "LC-ωPBE-D3(BJ)": 49.5, "CCSD(T)": 50.1, "ωB97M-V in C-PCM": 50.3}], "agreement": {"margin": 4.0, "all methods": {"on_each_member's_sign": {"agree": 4, "disagree": 0}, "on_each_pair's_order": {"agree": 5, "disagree": 0, "too_close_to_tell": 1}}, "PBE0-D3(BJ) against ωB97M-V": {"on_each_member's_sign": {"agree": 4, "disagree": 0}, "on_each_pair's_order": {"agree": 5, "disagree": 0, "too_close_to_tell": 1}, "mean_difference": 0.525, "mean_absolute_difference_as_percent_of_the_mean_size": 8.7, "mean_absolute_difference_in_changes_between_members_as_percent_of_their_mean_size": 50.8}, "r²SCAN-D4 against ωB97M-V": {"on_each_member's_sign": {"agree": 4, "disagree": 0}, "on_each_pair's_order": {"agree": 5, "disagree": 0, "too_close_to_tell": 1}, "mean_difference": -1.22, "mean_absolute_difference_as_percent_of_the_mean_size": 8.1, "mean_absolute_difference_in_changes_between_members_as_percent_of_their_mean_size": 44.4}, "LC-ωPBE-D3(BJ) against ωB97M-V": {"on_each_member's_sign": {"agree": 4, "disagree": 0}, "on_each_pair's_order": {"agree": 5, "disagree": 0, "too_close_to_tell": 1}, "mean_difference": 2.85, "mean_absolute_difference_as_percent_of_the_mean_size": 7.0, "mean_absolute_difference_in_changes_between_members_as_percent_of_their_mean_size": 18.9}, "ωB97M-V in C-PCM against ωB97M-V": {"on_each_member's_sign": {"agree": 4, "disagree": 0}, "on_each_pair's_order": {"agree": 5, "disagree": 0, "too_close_to_tell": 1}, "mean_difference": 1.63, "mean_absolute_difference_as_percent_of_the_mean_size": 8.6, "mean_absolute_difference_in_changes_between_members_as_percent_of_their_mean_size": 35.7}, "CCSD(T) against ωB97M-V": {"on_each_member's_sign": {"agree": 3, "disagree": 0}, "on_each_pair's_order": {"agree": 2, "disagree": 0, "too_close_to_tell": 1}, "mean_difference": 3.03, "mean_absolute_difference_as_percent_of_the_mean_size": 6.8, "mean_absolute_difference_in_changes_between_members_as_percent_of_their_mean_size": 31.0}}}, {"quantity": "the path's highest free energy above the separate reactants at 25 °C, in kJ/mol", "methods_and_checks": ["Each cluster is a free molecule, whose name gives the bond that breaks after a dash, or as atoms 1 and 2 of its SMILES, and one step's rate isn't a film's etch rate. The functionals' values are def2-TZVPD single points by PySCF 2.15.1, in SMD water unless another continuum is named, on B3LYP-D4's structures, which a learned potential proposed, and with B3LYP-D4's vibrations. Any CCSD(T) is Psi4 1.11's DLPNO, with MP2's correction to the basis limit and ωB97M-V's solvation. The separate reactants are the cluster alone, and the etchant with its waters, each at 1 mol/L but for water, which is pure. Every method's barrier is along the path whose top is the lowest found by ωB97M-V, though it may start from a minimum beside that path, and every method's highest free energy is on that same path, which needn't be the lowest by the other methods. These calculations missed their check against measurements. ωB97M-V's barriers are 13 kJ/mol (17%) off on average for molecules in water, and order 49 of 53 clearly different pairs rightly, but its differences are about as far off as the measured ones are large. Against films' etch rates it's 27 kJ/mol (30%) off for Si, Ge and their compounds, and 44 (54%) too low for metals' oxides. It orders only 24 of 35 clear pairs of films rightly, and wrongly makes nitride faster than silica in dilute HF, and Ge slower than Si in H₂O₂.", "Water's own path also runs in such a bath, so a barrier above water's doesn't mean that this etchant slows the step.", {"for": ["Zr(OH)₃–NH₂", "Hf(OH)₃–NH₂"], "about": "A metal starts with at most four neighbours here, fewer than it has in many solids, and so may react far more easily than its film. Its levels include its uptake of water, which is taken to be fast, so they aren't like for like with a nonmetal's. It can take up only the case's own few waters, which it shares with any second metal, so it may still have too few."}], "members": [{"member": "Si(OH)₃–NH₂", "ωB97M-V": 41.7, "PBE0-D3(BJ)": 45.2, "r²SCAN-D4": 38.9, "LC-ωPBE-D3(BJ)": 48.3, "CCSD(T)": 44.3, "ωB97M-V in C-PCM": 43.4}, {"member": "Ge(OH)₃–NH₂", "ωB97M-V": 27.9, "PBE0-D3(BJ)": 26.9, "r²SCAN-D4": 17.6, "LC-ωPBE-D3(BJ)": 33.8, "ωB97M-V in C-PCM": 20.2}, {"member": "Zr(OH)₃–NH₂", "ωB97M-V": -88.0, "PBE0-D3(BJ)": -67.4, "r²SCAN-D4": -81.4, "LC-ωPBE-D3(BJ)": -77.8, "CCSD(T)": -67.4, "ωB97M-V in C-PCM": -117.7}, {"member": "Hf(OH)₃–NH₂", "ωB97M-V": -102.6, "PBE0-D3(BJ)": -84.6, "r²SCAN-D4": -100.1, "LC-ωPBE-D3(BJ)": -95.2, "CCSD(T)": -99.6, "ωB97M-V in C-PCM": -118.8}], "agreement": {"margin": 4.0, "all methods": {"on_each_member's_sign": {"agree": 4, "disagree": 0}, "on_each_pair's_order": {"agree": 5, "disagree": 0, "too_close_to_tell": 1}}, "PBE0-D3(BJ) against ωB97M-V": {"on_each_member's_sign": {"agree": 4, "disagree": 0}, "on_each_pair's_order": {"agree": 6, "disagree": 0}, "mean_difference": 10.3, "mean_absolute_difference_as_percent_of_the_mean_size": 16.6, "mean_absolute_difference_in_changes_between_members_as_percent_of_their_mean_size": 14.4}, "r²SCAN-D4 against ωB97M-V": {"on_each_member's_sign": {"agree": 4, "disagree": 0}, "on_each_pair's_order": {"agree": 6, "disagree": 0}, "mean_difference": -1.0, "mean_absolute_difference_as_percent_of_the_mean_size": 8.5, "mean_absolute_difference_in_changes_between_members_as_percent_of_their_mean_size": 10.2}, "LC-ωPBE-D3(BJ) against ωB97M-V": {"on_each_member's_sign": {"agree": 4, "disagree": 0}, "on_each_pair's_order": {"agree": 6, "disagree": 0}, "mean_difference": 7.52, "mean_absolute_difference_as_percent_of_the_mean_size": 11.6, "mean_absolute_difference_in_changes_between_members_as_percent_of_their_mean_size": 2.5}, "ωB97M-V in C-PCM against ωB97M-V": {"on_each_member's_sign": {"agree": 4, "disagree": 0}, "on_each_pair's_order": {"agree": 5, "disagree": 0, "too_close_to_tell": 1}, "mean_difference": -13.0, "mean_absolute_difference_as_percent_of_the_mean_size": 21.3, "mean_absolute_difference_in_changes_between_members_as_percent_of_their_mean_size": 18.7}, "CCSD(T) against ωB97M-V": {"on_each_member's_sign": {"agree": 3, "disagree": 0}, "on_each_pair's_order": {"agree": 3, "disagree": 0}, "mean_difference": 8.73, "mean_absolute_difference_as_percent_of_the_mean_size": 11.3, "mean_absolute_difference_in_changes_between_members_as_percent_of_their_mean_size": 12.5}}}]}